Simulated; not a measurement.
{"formula": "GeIr2Se5", "space_group": "P2/m", "property": "Seebeck coefficient against doping and temperature", "of": {"carriers": "holes"}, "method": {"name": "Boltzmann equation at a constant relaxation time, on HSE06's bands with spin–orbit coupling, as our own script fitted them to its levels and r²SCAN's", "program": "The DFT code and BoltzTraP2 26.3.1", "known_error": "In our tests on 16 doped crystals with gaps under 1 eV in r²SCAN, it missed 66 measured coefficients by 20 μV/K in the median, and nine in ten by under 70. Our checks add no k-points between the lines that a note describes, so a value can occasionally be off by several times what they show, above all where many bands cross near an edge, as in a supercell."}, "notes": ["Each mass is that of one parabolic band with as many holes and the same conductivity or Seebeck coefficient. Those are of the holes alone, and count the undoped crystal's own among them.", "The values without an axis are for grains of all orientations side by side. In so low a symmetry the axes are the conductivity's principal ones, which are found anew at each doping and temperature.", "While one sign of carrier conducts, the coefficient depends on how the relaxation time changes with energy, and not on its length. The second set of values has scattering in proportion to the density of states, which in doped crystals missed measurements by more, nearly always falling short, and sometimes had the wrong sign.", "The highest power factor is sought among the dopings of 10¹⁷ to 10²¹ per cm³ that give the coefficient the carriers' own sign, and leave the Fermi level within 0.5 eV of the gap.", "Doping only moves the Fermi level in the static crystal's bands, which is crude at 10²¹ per cm³. Phonon drag and polarons are left out, and whether the crystal can be so doped or so heated isn't calculated."], "caution": "Some of these results are doubtful; see the notes after them.", "values": {"net_doping_per_cm3": [1e+18, 1e+19, 1e+20, 1e+21], "seebeck_coefficient_microvolt_per_K": {"300 K": [640, 443, 255, 88], "600 K": [722, 524, 327, 136], "900 K": [725, 563, 365, 171]}, "seebeck_coefficient_with_scattering_by_density_of_states_microvolt_per_K": {"300 K": [512, 317, 146, 67], "600 K": [662, 464, 274, 126], "900 K": [615, 532, 338, 161]}, "seebeck_coefficient_by_axis_microvolt_per_K": {"best conducting": {"300 K": [631, 434, 250, 93], "600 K": [730, 531, 335, 147], "900 K": [723, 570, 373, 179]}, "second": {"300 K": [632, 434, 241, 68], "600 K": [695, 496, 298, 147], "900 K": [732, 581, 383, 188]}, "third": {"300 K": [679, 481, 287, 100], "600 K": [741, 543, 345, 100], "900 K": [723, 528, 330, 131]}}, "conductivity_over_relaxation_time_1e18_per_ohm_m_s": {"300 K": [0.017, 0.17, 1.6, 12], "600 K": [0.012, 0.12, 1.2, 10], "900 K": [0.01, 0.1, 0.99, 8.9]}, "conductivity_over_relaxation_time_by_axis_1e18_per_ohm_m_s": {"best conducting": {"300 K": [0.025, 0.25, 2.3, 17], "600 K": [0.018, 0.18, 1.8, 15], "900 K": [0.016, 0.16, 1.5, 14]}, "second": {"300 K": [0.017, 0.16, 1.5, 9.9], "600 K": [0.01, 0.1, 0.97, 7.4], "900 K": [0.0076, 0.073, 0.73, 6.9]}, "third": {"300 K": [0.0091, 0.091, 0.91, 8.6], "600 K": [0.0081, 0.081, 0.8, 7.2], "900 K": [0.0073, 0.072, 0.71, 5.6]}}, "undoped_seebeck_coefficient_microvolt_per_K": {"600 K": -306, "900 K": -246}, "undoped_seebeck_coefficient_with_scattering_by_density_of_states_microvolt_per_K": {"600 K": -847, "900 K": -597}, "undoped_seebeck_coefficient_by_axis_microvolt_per_K": {"best conducting": {"600 K": -470, "900 K": -342}, "second": {"600 K": -495, "900 K": -350}, "third": {"600 K": 1066, "900 K": 731}}, "undoped_conductivity_over_relaxation_time_1e18_per_ohm_m_s": {"600 K": 2.8e-05, "900 K": 0.003}, "undoped_conductivity_over_relaxation_time_by_axis_1e18_per_ohm_m_s": {"best conducting": {"600 K": 5e-05, "900 K": 0.0056}, "second": {"600 K": 2.4e-05, "900 K": 0.0027}, "third": {"600 K": 9.3e-06, "900 K": 0.00083}}, "undoped_carriers_of_each_sign_per_cm3": {"600 K": 830000000000000.0, "900 K": 1e+17}, "fermi_level_below_the_valence_band_top_eV": {"300 K": [-0.12, -0.06, 0.01, 0.1], "600 K": [-0.31, -0.19, -0.07, 0.08], "900 K": [-0.52, -0.34, -0.16, 0.04]}, "conductivity_mass_in_electron_masses": {"300 K": [1.7, 1.7, 1.8, 2.4], "600 K": [2.3, 2.4, 2.4, 2.8], "900 K": [2.8, 2.8, 2.8, 3.2]}, "seebeck_mass_in_electron_masses": {"300 K": [3.1, 3.1, 3.3, 3.1], "600 K": [2.9, 2.9, 2.9, 2.7], "900 K": [2.7, 2.7, 2.6, 2.5]}, "highest_power_factor_over_relaxation_time_1e10_W_per_m_K2_s": {"300 K": 13, "600 K": 20, "900 K": 26}, "doping_at_that_power_factor_per_cm3": {"300 K": 4e+20, "600 K": 6e+20, "900 K": 9e+20}, "seebeck_coefficient_at_that_power_factor_microvolt_per_K": {"300 K": 161, "600 K": 183, "900 K": 180}, "gap_of_these_bands_eV": 1.3}, "structure": {"cell": {"a": 7.665, "b": 3.703, "c": 12.342, "beta": 102.93}, "sites": [["Ge", "2m", 0.1674, 0, 0.3343], ["Ir", "2m", 0.2545, 0, 0.1553], ["Ir", "2n", 0.248, 0.5, 0.844], ["Se", "2m", 0.1626, 0, 0.7049], ["Se", "2m", 0.3357, 0, 0.9733], ["Se", "2n", 0.0459, 0.5, 0.1067], ["Se", "2n", 0.2415, 0.5, 0.4586], ["Se", "2n", 0.4719, 0.5, 0.2308]], "relaxed_in": "r²SCAN+rVV10", "starting_structure": "a guess, made by putting other elements into another crystal's structure, and relaxing or resizing it with learned potentials"}, "ground_state": {"method": "r²SCAN+rVV10", "program": "dft", "energy_above_hull_meV_per_atom": 0, "magnetic_order": "none"}, "notes_on_the_results": {"notes": ["The bands are r²SCAN's, corrected by a fit to HSE06's own levels at 50 k-points. Near the edges the fit misses a point that is left out of it by about 7 meV, on average.", "The bands have a gap of 1.30 eV, against a gap of 0.81 eV in r²SCAN with spin–orbit coupling.", "The sums count the calculated bands' states within 1.2 eV of the band edges, with BoltzTraP2's limit on the Fermi function's argument (fd._FD_XMAX) set to 60. For the second set, our script finds the mean squared velocity at each energy in bins of 0.005 meV, on up to eight randomly shifted k-meshes.", "BoltzTraP2 interpolated the bands from 1,057 k-points that symmetry leaves distinct, and misses further points near the edges by about 1 meV. The crystal's lattice planes lie up to 12.0 Å apart, so each k-point near a band edge was put on a line of 16 across the zone, at right angles to those planes. As a check, the sums were repeated with lines of half as many, and with a Fourier series that is smoother from one line to the next, each time with other random shifts. That changes the given tables of Seebeck coefficients and conductivities by 1% or less, with a coefficient's size taken as at least 86 μV/K and at most 500.", "The undoped crystal's own electrons and holes change the coefficient by 10 μV/K or more up to 10¹⁸ per cm³ at 900 K, and the second set's often at heavier doping and lower temperature too. Those values hang on the gap, and on giving electrons and holes the same relaxation time.", "The undoped values hang on the gap, and the coefficient above all on the assumption that electrons and holes have the same relaxation time. At 600 K they hold only for a perfect crystal, since a real one's defects can outnumber so few carriers. At 300 K so few carriers cross the gap that they aren't given.", "The remaining notes are on the crystal's structure and ground state.", "At its size, the gap in r²SCAN+rVV10 is typically 20 to 40% too narrow, by our tests, and can be under half the real one."]}, "run_times": {"this_property": ["r²SCAN single point (16 atoms, 30 k-points): 17 s on 4 vCPUs (AMD EPYC).", "r²SCAN single point (16 atoms, 120 k-points): 12 s on 16 vCPUs (AMD EPYC).", "r²SCAN single point with band energies, 2 runs (16 atoms, 70 k-points): 15 s (bands at 45 k-points) and 24 s (bands at 130 k-points) on 16 vCPUs (AMD EPYC).", "r²SCAN+SOC single point with band energies, 9 runs (16 atoms, 60 k-points): from 19 s (bands at 8 k-points) to 1.8 min (bands at 49 k-points) on 16 vCPUs, summing to 8.1 min.", "Gaussian-process model of a hybrid's correction to the bands, 4 runs: 1 to 3 s each on 4 vCPUs (AMD EPYC), summing to 8 s.", "HSE06+SOC single point with band energies, 7 runs (16 atoms, 18 k-points, bands at 6 k-points, light settings): 96 s to 3.1 min each on 32 vCPUs (Intel Xeon), summing to 16 min.", "r²SCAN+SOC single point with band energies, 14 runs (16 atoms, 60 k-points): from 90 s (bands at 62 k-points) to 5.2 min (bands at 61 k-points) on 16 vCPUs (Intel Xeon), summing to 42 min.", "BoltzTraP2, band interpolation and Boltzmann transport, 3 runs (16 atoms, 12 bands): from 9 s (537 irreducible k-points) to 25 s (1,057 irreducible k-points) on 4 vCPUs (AMD EPYC), summing to 57 s.", "Together these used 22 vCPU-hours."]}}